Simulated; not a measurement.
{"material": "Fm-3m SrO(100) on P4/nmm SnO(001)", "family": "junctions of semiconductors and insulators", "design": {"substrate": "SnO", "film": "SrO", "fit": 1}, "method": "One abrupt interface between two stoichiometric slabs in vacuum, at 0 K, with the film strained to the substrate. Indices are on the axes of each space group's standard setting. Each crystal was relaxed beforehand in r²SCAN+rVV10 in VASP. The learned potential PET-MAD ranked its faces and endings, and with D3 chose the arrangement, and but for magnetic metals and some other magnets set the film's thinning and inner displacements and each slab's far face, which DFT holds as they are. r²SCAN+rVV10 in our DFT code (PAW, 480 eV, dipole correction) relaxed up to 6 Å on each side of the interface, and the same atoms of each slab alone, for up to three pairs of endings. The values are those of the pair with the highest work of separation less the cost of its two cuts, which is the potential's less what the bare slabs gain in DFT. Band edges are those of the unstrained bulk crystals in HSE06, plus any spin–orbit shift from r²SCAN in VASP, lined up by the atoms' potentials in each slab's middle, and followed to the interface along any field there.", "check_against_measurements": {"summary": "The valence offsets were compared with published measurements on 103 pairs, whatever face was measured, and the conduction offsets on 40, many of them derived from measured gaps. They were 0.91 and 0.93 eV off (root mean square). Half of the valence offsets were within 0.38 eV, but 19 missed by over 1 eV, and the worst by 3.9 eV. Sorted afterwards, those with a face that is said to be made neutral by a partly filled plane, or with a warning of a field, did no better than predicting no change, and those with a gap of over 6 eV were about 1.2 eV off. The work and the dipole are unchecked. About a fifth of the library was added after this comparison: most of its magnets, ordered alloys and semimetals, every crystal of over 24 atoms, and those with Pr, Nd or a noble gas.", "properties": {"valence offset": {"bar": "missed, with a mean error in a change of 0.92 eV, against a bar of 0.35 and 1.76 for predicting no change", "least_change_taken_as_resolved": "0.95 eV"}, "conduction offset": {"bar": "missed, with a mean error in a change of 0.70 eV, against a bar of 0.35 and 1.42 for predicting no change", "least_change_taken_as_resolved": "0.95 eV"}}}, "known_limit": "Our DFT code often warns that a k-mesh, which is shifted off Γ, lacks the crystal's symmetry. For 107 bulk crystals with that warning, the HSE06 gaps were within 0.1 eV of VASP's. Its effect on the slabs is untested.", "warnings": ["Nothing tests how far the two crystals would react in time, or whether this interface could be grown. Other faces, endings or oxygen contents can give very different values."], "caution": "Some of these results are doubtful; see the notes after them.", "substrate": {"formula": "SnO", "space_group": "P4/nmm", "lattice_lengths_A": [3.797, 3.797, 4.771], "face": "(001)", "cells_in_the_ending": 1, "outer_planes_before_relaxing": "Sn, O₂ at 1.2 Å, Sn at 2.3 Å", "on_the_relaxed_bare_face": "each element's outermost atom lies at a depth of 0.0 Å for Sn and 1.2 Å for O", "hse06_gap_eV": 0.24, "r2scan_rvv10_gap_without_spin_orbit_coupling_eV": -0.01, "spin_orbit_coupling_included": true, "bare_ionisation_energy_eV": 4.36, "bare_electron_affinity_eV": 4.12}, "film": {"formula": "SrO", "space_group": "Fm-3m", "lattice_lengths_A": [5.149, 5.149, 5.149], "face": "(100)", "cells_in_the_ending": 1, "outer_planes_before_relaxing": "SrO, SrO at 2.6 Å", "on_the_relaxed_bare_face": "each element's outermost atom lies at a depth of 0.0 Å for Sr and 0.0 Å for O", "note": "The lattice lengths are the unstrained crystal's, and the bare levels the strained film's.", "hse06_gap_eV": 4.77, "r2scan_rvv10_gap_without_spin_orbit_coupling_eV": 3.75, "spin_orbit_coupling_included": true, "bare_ionisation_energy_eV": 5.16, "bare_electron_affinity_eV": 0.38}, "fit": "1 cell of SrO(100) on 1 of SnO(001), with [01-1] along [100], in 14.4 Å² and 34 atoms; the film is strained by +4.3% and +4.3% in the plane and −1.9% along its normal", "values": {"valence_offset_eV": -0.89, "conduction_offset_eV": 3.64, "work_of_separation_J_per_m2": 0.34, "shortest_distance_across_A": 3.63, "interface_dipole_eV": -0.09, "alignment": "straddling (type I), with the lower conduction edge in SnO and the higher valence edge in SnO"}, "standard_errors": {}, "definitions": {"valence_offset_eV": "The film's valence edge less the substrate's.", "conduction_offset_eV": "The film's conduction edge less the substrate's.", "work_of_separation_J_per_m2": "The energy to part the interface into two relaxed slabs, with the film still strained.", "shortest_distance_across_A": "The shortest distance between an atom of the substrate and one of the film.", "interface_dipole_eV": "How far joining raises the film's levels against the substrate's, from where a common vacuum level puts them."}, "search": ["the learned potential PET-MAD, with D3's dispersion, relaxed 32 placings, and has a work of separation of 0.47 J/m² for this one", "SnO ends, before relaxing and in one cell of its face, in Sn, O₂ at 1.2 Å, Sn at 2.3 Å", "SrO ends, before relaxing and in one cell of its face, in SrO, SrO at 2.6 Å"], "other_endings": [], "bonding": "shortest distance across 3.63 Å (Sr–Sn, the film's atom first); contacts within 1.17 times their covalent radii and 0.7 Å of both atoms' shortest: Sr–Sn 6.9 per nm² at 3.63 Å", "structure": {"cell_A": [[3.797, 0.0, 0.0], [0.0, 3.797, 0.0], [0.0, 0.0, 53.76]], "symbols": "Sn O O Sn Sn O O Sn Sn O O Sn Sn O O Sn Sn O O Sn Sr O Sr O Sr O Sr O Sr O Sr O Sr O", "substrate_atoms": 20, "positions_from_the_learned_potential_A": [[3.79, 1.9, 6.69], [3.79, 0.0, 7.85], [1.89, 1.9, 7.85], [1.89, 0.0, 9.0], [0.0, 1.9, 11.6], [0.0, 0.0, 12.75], [1.9, 1.9, 12.75], [1.9, 0.0, 13.9], [0.0, 1.9, 16.37], [0.0, 0.0, 17.52], [1.9, 1.9, 17.52], [1.9, 0.0, 18.67], [0.0, 1.9, 21.14], [0.0, 0.0, 22.29], [1.9, 1.9, 22.29], [1.9, 0.0, 23.44], [0.0, 1.89, 26.03], [0.0, 3.79, 27.21], [1.9, 1.89, 27.21], [1.9, 3.79, 28.34], [1.89, 3.76, 47.07], [3.79, 1.85, 47.02], [3.79, 1.87, 44.59], [1.88, 3.76, 44.59], [1.89, 3.76, 42.05], [3.79, 1.86, 42.05], [3.79, 1.86, 39.53], [1.89, 3.76, 39.53], [1.89, 3.76, 37.01], [3.79, 1.86, 37.01], [3.78, 1.86, 34.46], [1.89, 3.77, 34.49], [1.88, 3.76, 31.96], [0.0, 1.87, 32.05]], "relaxed_positions_A": [[3.79, 1.9, 6.69], [3.79, 0.0, 7.85], [1.89, 1.9, 7.85], [1.89, 0.0, 9.0], [0.0, 1.9, 11.6], [0.0, 0.0, 12.75], [1.9, 1.9, 12.75], [1.9, 0.0, 13.9], [0.0, 1.9, 16.37], [0.0, 0.0, 17.52], [1.9, 1.9, 17.52], [1.9, 0.0, 18.67], [0.0, 1.9, 21.14], [0.0, 0.0, 22.29], [1.9, 1.9, 22.29], [1.9, 0.0, 23.44], [0.0, 1.9, 26.0], [0.0, 3.79, 27.15], [1.9, 1.89, 27.15], [1.9, 3.79, 28.3], [1.89, 3.76, 47.01], [3.78, 1.86, 46.96], [3.79, 1.87, 44.53], [1.88, 3.76, 44.54], [1.89, 3.76, 42.0], [3.79, 1.87, 42.0], [3.79, 1.87, 39.47], [1.89, 3.76, 39.47], [1.89, 3.76, 36.95], [3.79, 1.87, 36.95], [3.79, 1.87, 34.43], [1.89, 3.76, 34.41], [1.89, 3.76, 31.94], [-0.01, 1.87, 31.98]], "largest_force_eV_per_A": 0.048}, "notes_on_the_results": {"warnings": ["r²SCAN all but closes SnO's gap, so its edges are less sure.", "In the slab of SrO, the elements' potentials have shifted from the bulk's by amounts that differ by 0.26 eV, and their mean places its edges."]}, "run_times": ["structure search with the learned potential PET-MAD and D3 (34 atoms): 60 s on 16 vCPUs (Intel Xeon).", "r²SCAN+rVV10 potentials and edges of a bulk crystal in our DFT code, 2 runs (2 to 4 atoms): 6 to 7 s each on 16 vCPUs (Intel Xeon).", "HSE06 band edges of a bulk crystal in our DFT code, 2 runs (2 to 4 atoms): 6 to 8 s each on 16 vCPUs (AMD EPYC, Intel Xeon).", "r²SCAN+rVV10 relaxation of a slab in our DFT code, 3 runs (14 to 34 atoms): 20 to 53 s each on 16 vCPUs (AMD EPYC).", "r²SCAN+rVV10 single point of a slab in our DFT code, 3 runs (14 to 34 atoms): 8 to 46 s each on 16 vCPUs (AMD EPYC, Intel Xeon)."]}